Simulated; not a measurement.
{"series": "Crystals of B and V", "what_changes": "the composition, and with it the structure", "about": "These values are gathered from the members' own records, and the series may have further members that aren't given here. A pair of members is compared in the methods that have both. The methods disagree on it if two put it in opposite orders, each by more than any stated margin, and it's otherwise too close to tell if one is within that margin. Signs are counted likewise. A percentage is null where the mean size is within the margin. Agreement between methods doesn't show that they're right.", "quantities": [{"quantity": "the static energy of formation from the elements, in eV an atom", "methods_and_checks": ["Plane-wave PAW DFT, with no Hubbard U or spin–orbit coupling. rev-vdW-DF2 made the structures, and the other functionals are single points on those. Each energy had a search for lower electronic states, and is extrapolated to no smearing. optB88-vdW is close kin to rev-vdW-DF2, so their agreement shows little, and RPBE has no dispersion, which leaves layered and molecular crystals strained or unbound. B is counted from α-boron. This sort of solid hasn't been checked against measurements here."], "members": [{"member": "VB2 in P6/mmm (191)", "rev-vdW-DF2": -0.749, "r²SCAN+rVV10": -0.788, "optB88-vdW": -0.709, "RPBE": -0.726}, {"member": "V2B3 in Cmcm (63)", "rev-vdW-DF2": -0.808, "r²SCAN+rVV10": -0.861, "optB88-vdW": -0.766, "RPBE": -0.789}, {"member": "V3B4 in Immm (71)", "rev-vdW-DF2": -0.828, "r²SCAN+rVV10": -0.889, "optB88-vdW": -0.786, "RPBE": -0.812}, {"member": "VB in Cmcm (63)", "rev-vdW-DF2": -0.856, "r²SCAN+rVV10": -0.931, "optB88-vdW": -0.813, "RPBE": -0.845}, {"member": "V3B2 in P4/mbm (127)", "rev-vdW-DF2": -0.736, "r²SCAN+rVV10": -0.809, "optB88-vdW": -0.703, "RPBE": -0.723}], "agreement": {"margin": 0.01, "all methods": {"on_each_member's_sign": {"agree": 5, "disagree": 0}, "on_each_pair's_order": {"agree": 9, "disagree": 1}}, "r²SCAN+rVV10 against rev-vdW-DF2": {"on_each_member's_sign": {"agree": 5, "disagree": 0}, "on_each_pair's_order": {"agree": 9, "disagree": 1}, "mean_difference": -0.0602, "mean_absolute_difference_as_percent_of_the_mean_size": 7.6, "mean_absolute_difference_in_changes_between_members_as_percent_of_their_mean_size": 28.8}, "optB88-vdW against rev-vdW-DF2": {"on_each_member's_sign": {"agree": 5, "disagree": 0}, "on_each_pair's_order": {"agree": 9, "disagree": 0, "too_close_to_tell": 1}, "mean_difference": 0.04, "mean_absolute_difference_as_percent_of_the_mean_size": 5.0, "mean_absolute_difference_in_changes_between_members_as_percent_of_their_mean_size": 6.9}, "RPBE against rev-vdW-DF2": {"on_each_member's_sign": {"agree": 5, "disagree": 0}, "on_each_pair's_order": {"agree": 9, "disagree": 0, "too_close_to_tell": 1}, "mean_difference": 0.0164, "mean_absolute_difference_as_percent_of_the_mean_size": 2.1, "mean_absolute_difference_in_changes_between_members_as_percent_of_their_mean_size": 9.4}}}]}